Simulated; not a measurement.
{"formula": "Y2RhIn", "space_group": "P4/mmm", "property": "plasma frequency and Fermi velocity", "method": {"name": "r²SCAN", "program": "The DFT code and BoltzTraP2 26.3.1", "known_error": "In our tests on 28 metals, its plasma frequencies missed the measured ones by 13% in the median and were mostly too high, most of all in the magnets Fe and FeSn, at 1.7 and 2.6 times the measured."}, "notes": ["BoltzTraP2 interpolated the bands from 3570 irreducible k-points. The sums over the Fermi surface are at 300 K, without spin–orbit coupling. The plasma frequency is Drude's, unscreened. All electrons are taken to have one mean free path λ, which isn't calculated. Correlations that make electrons heavier are left out."], "values": {"plasma_frequency_eV": 4.24, "rms_fermi_velocity_1e5_m_per_s": 5.43, "resistivity_times_mean_free_path_1e-16_ohm_m2": 16.1, "lowest_plasma_frequency_eV": 2.75, "highest_plasma_frequency_eV": 4.81, "resistivity_times_mean_free_path_along_best_axis_1e-16_ohm_m2": 12.7, "resistivity_times_mean_free_path_along_worst_axis_1e-16_ohm_m2": 33.4}, "structure": {"cell": {"a": 3.456, "c": 7.827}, "sites": [["Y", "2g", 0, 0, 0.2143], ["Rh", "1c", 0.5, 0.5, 0], ["In", "1d", 0.5, 0.5, 0.5]], "relaxed_in": "r²SCAN", "starting_structure": "a guess, made by putting other elements into a structure that a learned potential had relaxed, and scaling its cell"}, "ground_state": {"method": "r²SCAN", "program": "dft", "energy_above_hull_meV_per_atom": 44, "magnetic_order": "none"}, "notes_on_the_results": {"notes": ["The plasma frequency is 4.81 eV in the ab plane and 2.75 along c, with a root mean square of 4.24. On their own k-mesh, these sums have 0.54 states per eV and atom at the Fermi level.", "The resistivity times λ is 12.7 × 10⁻¹⁶ Ω m² in the ab plane and 33.4 along c, with a harmonic mean of 16.1."]}, "run_times": {"this_property": ["r²SCAN single point with band energies, 7 runs (4 atoms, 486 k-points): from 9 s (bands at 90 k-points) to 15 s (bands at 320 k-points) on 4 vCPUs (AMD EPYC), summing to 84 s.", "r²SCAN single point with band energies, 3 runs (4 atoms, 486 k-points): from 11 s (bands at 1,350 k-points) to 14 s (bands at 1,785 k-points) on 16 vCPUs (AMD EPYC), summing to 36 s.", "BoltzTraP2, band interpolation and Boltzmann transport, 4 runs (4 atoms, 4 bands): from 6 s (90 irreducible k-points) to 19 s (1,350 irreducible k-points) on 4 vCPUs (AMD EPYC), summing to 43 s.", "BoltzTraP2, band interpolation and Boltzmann transport (4 atoms, 4 bands, 3,570 irreducible k-points): 91 s on 32 vCPUs (AMD EPYC).", "Together these used 67 vCPU-minutes."]}}